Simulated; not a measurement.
{"material": "Fd-3m LaRu₂(110) on Fm-3m HgF₂(110)", "family": "metals on semiconductors and insulators", "design": {"substrate": "HgF2", "film": "LaRu2", "fit": 1}, "method": "One abrupt interface between two stoichiometric slabs in vacuum, at 0 K, with the film strained to the substrate. Indices are on the axes of each space group's standard setting. Each crystal was relaxed beforehand in r²SCAN+rVV10 in VASP. The learned potential PET-MAD ranked its faces and endings, and with D3 chose the arrangement, and but for magnetic metals and some other magnets set the film's thinning and inner displacements and each slab's far face, which DFT holds as they are. r²SCAN+rVV10 in our DFT code (PAW, 480 eV, dipole correction) relaxed up to 6 Å on each side of the interface, and the same atoms of each slab alone, for up to three pairs of endings. The values are those of the pair with the highest work of separation less the cost of its two cuts, which is the potential's less what the bare slabs gain in DFT. Band edges are those of the unstrained bulk crystals in HSE06, plus any spin–orbit shift from r²SCAN in VASP, lined up by the atoms' potentials in each slab's middle, and followed to the interface along any field there.", "check_against_measurements": {"summary": "The barriers were compared with published measurements on 249 pairs, whatever face was measured and with a pair's two barriers related by its measured gap, and were 0.45 eV off for electrons and 0.53 for holes (root mean square), with the largest misses on wide gaps. Their differences between two substrates under one metal beat predicting none, though for electrons only narrowly without the gaps of over 5 eV, but those between two metals on one substrate didn't: they were 0.44 eV off against 0.38, though 70% of those measured at 0.2 eV or more had the right sign. The works were compared with those of 62 pairs, mostly from liquid drops on ceramics or glass and then raised by 28% (the median by which the solid metals' calculated surface energies exceed their liquids' measured surface tensions), and were 0.76 J/m² too high on average, most of all on nitrides, SiC and diamond, and their differences were worse than predicting none (1.04 against 0.54 J/m²). The dipole is unchecked. Where two metals' barriers were calculated to differ by 0.65 eV or more, the measured difference was typically a third of that, so a ranking of metals is the calculation's, and may not hold in real contacts. The 25 electron barriers that were calculated at 0.6 eV or less, with 1.5 eV or more for holes, were 0.5 eV too low on average. About a fifth of the library was added after this comparison: most of its magnets, ordered alloys and semimetals, every crystal of over 24 atoms, and those with Pr, Nd or a noble gas. Eleven electron barriers with those metals, seven of them Cr's, were then 0.77 eV off, or 0.43 without Cr on BN, which was 2.2 eV too low. Three more were stopped unfinished.", "properties": {"electron barrier": {"bar": "missed, with an error in a change of substrate of 0.63 eV, against a bar of 0.40 and 1.31 for predicting no change", "least_change_taken_as_resolved": "0.65 eV"}, "hole barrier": {"bar": "missed, with an error in a change of substrate of 0.80 eV, against a bar of 0.40 and 1.71 for predicting no change", "least_change_taken_as_resolved": "0.8 eV"}}, "failed": {"a barrier's change between two metals on one substrate": "an error of 0.44 eV, against a bar of 0.40 and 0.38 for predicting no change", "work of separation": "an error in a change of 1.04 J/m², against a bar of 0.45 and 0.54 for predicting no change"}}, "known_limit": "Against measurements of liquid metals on crystals with a gap, this method's works of separation did worse than predicting no change. They are those of ideal, clean faces, and can be many times the measured ones, above all on diamond, SiC and nitrides. Our DFT code often warns that a k-mesh, which is shifted off Γ, lacks the crystal's symmetry. For 107 bulk crystals with that warning, the HSE06 gaps were within 0.1 eV of VASP's. Its effect on the slabs is untested.", "warnings": ["Nothing tests how far the two crystals would react in time, or whether this interface could be grown. Other faces, endings or oxygen contents can give very different values."], "caution": "Some of these results are doubtful; see the notes after them.", "substrate": {"formula": "HgF2", "space_group": "Fm-3m", "lattice_lengths_A": [5.54, 5.54, 5.54], "face": "(110)", "cells_in_the_ending": 1, "outer_planes_before_relaxing": "HgF₂, HgF₂ at 2.0 Å", "on_the_relaxed_bare_face": "each element's outermost atom lies at a depth of 0.0 Å for F and 0.1 Å for Hg", "hse06_gap_eV": 2.48, "r2scan_rvv10_gap_without_spin_orbit_coupling_eV": 1.44, "spin_orbit_coupling_included": true, "bare_ionisation_energy_eV": 8.31, "bare_electron_affinity_eV": 5.83}, "film": {"formula": "LaRu2", "space_group": "Fd-3m", "lattice_lengths_A": [7.657, 7.657, 7.657], "face": "(110)", "cells_in_the_ending": 1, "outer_planes_before_relaxing": "La₂Ru₂, Ru₂ at 1.4 Å, La₂Ru₂ at 2.7 Å", "on_the_relaxed_bare_face": "each element's outermost atom lies at a depth of 0.0 Å for La and 0.6 Å for Ru", "note": "The lattice lengths are the unstrained crystal's, and the bare levels the strained film's.", "bare_work_function_eV": 2.75}, "fit": "1 cell of LaRu₂(110) on 2 of HgF₂(110), with [1-10] along [001], in 43.4 Å² and 102 atoms; the film is strained by +2.3% and +2.3% in the plane and −4.6% along its normal", "values": {"electron_barrier_eV": -0.3, "hole_barrier_eV": 2.79, "work_of_separation_J_per_m2": 4.02, "shortest_distance_across_A": 2.17, "interface_dipole_eV": -2.77}, "standard_errors": {"work_of_separation_J_per_m2": 0.01, "electron_barrier_eV": 0.31, "hole_barrier_eV": 0.31, "interface_dipole_eV": 0.58, "shortest_distance_across_A": 0.02}, "definitions": {"electron_barrier_eV": "The substrate's conduction edge less the Fermi level.", "hole_barrier_eV": "The Fermi level less the substrate's valence edge.", "work_of_separation_J_per_m2": "The energy to part the interface into two relaxed slabs, with the film still strained.", "shortest_distance_across_A": "The shortest distance between an atom of the substrate and one of the film.", "interface_dipole_eV": "How far joining raises the film's levels against the substrate's, from where a common vacuum level puts them.", "standard_errors": "Rough allowances for tied endings, a field in a slab, charge in r²SCAN's bands or a semimetal's gap on the k-mesh. They aren't statistical, and leave out the method's own error."}, "search": ["the learned potential PET-MAD, with D3's dispersion, relaxed 30 placings of 3 pairs of endings, and has a work of separation of 4.23 J/m² for this one", "HgF₂ ends, before relaxing and in one cell of its face, in HgF₂, HgF₂ at 2.0 Å", "LaRu₂ ends, before relaxing and in one cell of its face, in La₂Ru₂, Ru₂ at 1.4 Å, La₂Ru₂ at 2.7 Å"], "other_endings": ["in the same DFT with LaRu₂ ending in Ru, La₂Ru₂ at 1.4 Å, Ru₂ at 2.7 Å (the cut goes through a plane of Ru₂, and leaves it partly filled, with Ru), which ranks 0.01 J/m² behind: electron barrier −0.21 eV, hole barrier 2.69 eV, dipole −2.37 eV and work of separation 3.99 J/m², with a bare work function of 3.25 eV for LaRu₂ and Ru–F nearest across (its joined cell's furthest atom, of F, moved 2.93 Å; less sure, for charge in r²SCAN's own bands, a negative barrier, a rearranged joined cell and the start of a reaction or of mixing)", "in the same DFT with LaRu₂ ending in Ru₂, La₂Ru₂ at 1.4 Å, Ru₂ at 2.7 Å, which ranks 0.05 J/m² behind: electron barrier −0.36 eV, hole barrier 2.85 eV, dipole −1.78 eV and work of separation 3.99 J/m², with a bare work function of 3.68 eV for LaRu₂ and Ru–F nearest across (its joined cell's furthest atom, of F, moved 2.92 Å; less sure, for charge in r²SCAN's own bands, a negative barrier, a rearranged joined cell and the start of a reaction or of mixing)", "another pair of endings ties with the first, in this ranking or in the potential's alone, so its values could have come first"], "bonding": "shortest distance across 2.17 Å (Ru–F, the film's atom first); contacts within 1.17 times their covalent radii and 0.7 Å of both atoms' shortest: Ru–F 2.3 per nm² at 2.17 Å, La–F 13.8 per nm² at 2.27–2.32 Å, Ru–Hg 9.2 per nm² at 2.70–2.93 Å", "structure": {"cell_A": [[0.0, 5.54, 0.0], [-7.835, 0.0, 0.0], [0.0, 0.0, 50.4]], "symbols": "Hg F F Hg F F Hg F F Hg F F Hg F F Hg F F Hg F F Hg F F Hg F F Hg F F Hg F F Hg F F Hg F F Hg F F Hg F F Hg F F Hg F F Hg F F Hg F F Hg F F Hg F F Hg F F Hg F F Hg F F Ru Ru La La Ru Ru Ru Ru La La Ru Ru Ru Ru La La Ru Ru Ru Ru La La Ru Ru Ru Ru La La Ru Ru", "substrate_atoms": 72, "positions_from_the_learned_potential_A": [[-1.96, 2.77, 7.42], [-4.31, 4.1, 7.31], [-3.53, 1.44, 7.3], [-3.92, 5.53, 9.35], [-1.77, 1.33, 9.43], [-2.15, 4.19, 9.43], [-1.96, 2.77, 11.39], [-3.99, 4.15, 11.39], [-3.85, 1.4, 11.38], [-3.92, 0.0, 13.34], [-1.96, 1.38, 13.34], [-1.96, 4.16, 13.34], [-1.96, 2.77, 15.3], [-3.92, 4.16, 15.3], [-3.92, 1.38, 15.3], [-3.92, 5.54, 17.26], [-1.96, 1.38, 17.26], [-1.96, 4.16, 17.26], [-1.96, 2.77, 19.21], [-3.92, 4.16, 19.21], [-3.92, 1.38, 19.21], [-3.92, 0.0, 21.17], [-1.96, 1.38, 21.17], [-1.96, 4.16, 21.17], [-1.96, 2.77, 23.13], [-3.92, 4.16, 23.13], [-3.92, 1.38, 23.13], [-3.96, 5.49, 25.04], [-1.97, 1.34, 25.09], [-2.01, 4.18, 25.22], [-2.06, 2.62, 26.96], [-4.21, 3.82, 27.47], [-3.79, 1.1, 27.25], [-3.55, 0.2, 29.33], [-1.32, 1.56, 29.1], [-3.82, 2.58, 30.13], [-5.88, 2.77, 7.42], [-0.39, 4.1, 7.31], [-7.45, 1.44, 7.3], [-0.0, 5.53, 9.35], [-5.69, 1.33, 9.43], [-6.07, 4.19, 9.43], [-5.87, 2.77, 11.39], [-0.07, 4.15, 11.39], [-7.76, 1.4, 11.38], [0.0, 0.0, 13.34], [-5.88, 1.38, 13.34], [-5.88, 4.16, 13.34], [-5.88, 2.77, 15.3], [0.0, 4.16, 15.3], [-7.83, 1.38, 15.3], [0.0, 5.54, 17.26], [-5.88, 1.38, 17.26], [-5.88, 4.16, 17.26], [-5.88, 2.77, 19.21], [0.0, 4.16, 19.21], [0.0, 1.38, 19.21], [0.0, 0.0, 21.17], [-5.88, 1.38, 21.17], [-5.88, 4.16, 21.17], [-5.88, 2.77, 23.13], [0.0, 4.16, 23.13], [0.0, 1.38, 23.13], [-7.82, 0.02, 25.04], [-5.76, 1.37, 25.07], [-5.99, 4.19, 25.23], [-5.95, 2.66, 27.09], [-0.53, 4.05, 27.78], [-7.66, 1.42, 26.95], [-1.34, 3.99, 29.9], [-6.42, 5.32, 29.84], [-6.55, 2.53, 29.72], [-0.75, 3.84, 43.09], [-4.31, 1.08, 43.1], [-5.28, 3.85, 42.52], [-7.62, 1.08, 42.53], [-2.53, 2.46, 42.11], [-2.54, 5.23, 42.1], [-4.71, 1.08, 40.77], [-0.35, 3.85, 40.76], [-1.55, 1.08, 39.54], [-3.52, 3.85, 39.54], [-6.45, 5.24, 39.61], [-6.45, 2.46, 39.61], [-0.58, 3.86, 38.14], [-4.5, 1.08, 38.14], [-5.5, 3.86, 36.85], [-7.43, 1.09, 36.85], [-2.54, 2.47, 36.85], [-2.54, 5.24, 36.85], [-4.5, 1.01, 35.58], [-0.57, 3.79, 35.54], [-1.49, 0.98, 34.29], [-3.62, 3.73, 34.32], [-6.51, 5.31, 34.06], [-6.58, 2.46, 33.97], [-0.68, 3.74, 33.02], [-4.52, 0.99, 33.13], [-5.37, 3.82, 31.23], [-0.09, 1.12, 30.95], [-2.56, 2.62, 31.96], [-2.8, 5.36, 31.89]], "relaxed_positions_A": [[-1.96, 2.77, 7.42], [-4.31, 4.1, 7.31], [-3.53, 1.44, 7.3], [-3.92, 5.53, 9.35], [-1.77, 1.33, 9.43], [-2.15, 4.19, 9.43], [-1.96, 2.77, 11.39], [-3.99, 4.15, 11.39], [-3.85, 1.4, 11.38], [-3.92, 0.0, 13.34], [-1.96, 1.38, 13.34], [-1.96, 4.16, 13.34], [-1.96, 2.77, 15.3], [-3.92, 4.16, 15.3], [-3.92, 1.38, 15.3], [-3.92, 5.54, 17.26], [-1.96, 1.38, 17.26], [-1.96, 4.16, 17.26], [-1.96, 2.77, 19.21], [-3.92, 4.16, 19.21], [-3.92, 1.38, 19.21], [-3.92, 0.0, 21.17], [-1.96, 1.38, 21.17], [-1.96, 4.16, 21.17], [-1.96, 2.77, 23.13], [-3.92, 4.16, 23.13], [-3.92, 1.38, 23.13], [-3.94, 5.47, 25.07], [-1.99, 1.32, 25.07], [-1.97, 4.17, 25.17], [-2.03, 2.65, 26.92], [-4.11, 3.92, 27.38], [-3.84, 1.17, 27.24], [-3.6, 0.23, 29.27], [-1.34, 1.59, 29.03], [-3.78, 2.65, 30.0], [-5.88, 2.77, 7.42], [-0.39, 4.1, 7.31], [-7.45, 1.44, 7.3], [-0.0, 5.53, 9.35], [-5.69, 1.33, 9.43], [-6.07, 4.19, 9.43], [-5.87, 2.77, 11.39], [-0.07, 4.15, 11.39], [-7.76, 1.4, 11.38], [0.0, 0.0, 13.34], [-5.88, 1.38, 13.34], [-5.88, 4.16, 13.34], [-5.88, 2.77, 15.3], [0.0, 4.16, 15.3], [-7.83, 1.38, 15.3], [0.0, 5.54, 17.26], [-5.88, 1.38, 17.26], [-5.88, 4.16, 17.26], [-5.88, 2.77, 19.21], [0.0, 4.16, 19.21], [0.0, 1.38, 19.21], [0.0, 0.0, 21.17], [-5.88, 1.38, 21.17], [-5.88, 4.16, 21.17], [-5.88, 2.77, 23.13], [0.0, 4.16, 23.13], [0.0, 1.38, 23.13], [-7.83, 0.03, 25.06], [-5.73, 1.36, 25.04], [-5.99, 4.19, 25.2], [-5.86, 2.7, 27.02], [-0.65, 4.24, 27.78], [-7.67, 1.58, 26.86], [-1.32, 4.04, 29.87], [-6.45, 5.31, 29.75], [-6.49, 2.52, 29.57], [-0.71, 3.66, 43.06], [-4.27, 0.9, 43.07], [-5.24, 3.66, 42.5], [-7.58, 0.9, 42.5], [-2.49, 2.28, 42.08], [-2.5, 5.05, 42.08], [-4.67, 0.89, 40.74], [-0.32, 3.67, 40.73], [-1.52, 0.9, 39.51], [-3.48, 3.67, 39.51], [-6.42, 5.06, 39.58], [-6.41, 2.28, 39.58], [-0.54, 3.67, 38.11], [-4.46, 0.9, 38.11], [-5.46, 3.67, 36.82], [-7.39, 0.9, 36.82], [-2.51, 2.28, 36.82], [-2.5, 5.06, 36.82], [-4.51, 0.94, 35.53], [-0.58, 3.77, 35.47], [-1.43, 1.07, 34.31], [-3.58, 3.71, 34.27], [-6.59, 4.95, 33.87], [-6.48, 2.48, 33.92], [-0.86, 3.91, 32.77], [-4.68, 0.89, 33.15], [-5.37, 3.83, 31.12], [-0.05, 1.19, 30.85], [-2.57, 2.51, 31.8], [-2.83, 5.47, 31.84]], "largest_force_eV_per_A": 0.109}, "notes_on_the_results": {"warnings": ["The Fermi level has reached r²SCAN's own conduction band, whose carriers hold it back, so the barriers are less sure. The edges are read just behind the relaxed atoms.", "A negative barrier's size isn't reliable, since the edges were corrected after the charge had settled, and the k-mesh misses the band's extremum. It means that there is little or no barrier, and that the other is about the gap.", "The joined cell has rearranged, moving an atom of F in HgF₂ by 2.6 Å, and another search could end elsewhere."]}, "run_times": ["structure search with the learned potential PET-MAD and D3 (102 atoms): 484 s on 16 vCPUs (AMD EPYC).", "r²SCAN+rVV10 potentials and edges of a bulk crystal in our DFT code (3 atoms): 5 s on 16 vCPUs (AMD EPYC).", "HSE06 band edges of a bulk crystal in our DFT code (3 atoms): 7 s on 16 vCPUs (AMD EPYC).", "r²SCAN+rVV10 relaxation of a slab in our DFT code, 7 runs (30 to 102 atoms): 114 to 1,181 s each on 16 vCPUs (Intel Xeon).", "r²SCAN+rVV10 single point of a slab in our DFT code, 7 runs (30 to 102 atoms): 52 to 355 s each on 16 vCPUs (Intel Xeon)."]}